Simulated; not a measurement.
{"reaction": "SiH2Cl2 + PH3 → PH2SiHCl2 + H2", "what": "Protolysis in the gas: the PH2 of PH3 takes the place of H on Si, and that leaves with its H.", "about": "One reaction of two uncharged molecules in the gas. The first is a precursor for atomic layer or chemical vapour deposition, a fragment of one or the product of its earlier exchanges, and the other a co-reactant, etchant, by-product or radical that it may meet. Such reactions run where doses overlap, and are only analogues of those on a surface. The reaction was listed by rule, so the same pair may react faster in another way, and its molecules may never have been made. Each is taken as a monomer, though some, such as BH3 and many of Al's, dimerise. Formulas show which atoms are joined, and no multiple bonds.", "method": {"program": "PySCF 2.15.1, in Gaussian basis sets with density fitting. Elements beyond Kr have scalar-relativistic core potentials, and lighter ones no relativity.", "search": "The learned potential OrbMol-v2 searched each molecule's shapes, conformers and spins. It sought the path from random guesses with the bonds half made, and by drawing the free molecules together, and followed each saddle down on both sides. Isomers of one complex are taken to interconvert freely.", "structures": "The lowest few forms of each molecule and the lowest path's saddles were relaxed in ωB97X-D3(BJ), in def2-TZVP with def2-SVP on C and H. So were that path's intermediates, and the reactants' complex and the deepest one where the potential binds them by over 34 kJ/mol, in one whole spin. That functional also gave the harmonic vibrations (by finite differences), the dipoles, the Mayer bond orders and the Hirshfeld charges, whose free atoms are spherical, spin-restricted Hartree–Fock ones.", "energies": "Single points on those structures in def2-TZVPD, with no counterpoise correction. ωB97M-V is the main method, and each molecule has the spin that is lowest in it. Open shells are unrestricted, and so is a singlet saddle, pair's complex or molecule with a partly filled d shell, where ωB97X-D3(BJ) finds that lower. Those states were tested for stability only in that functional, from which the others start. The d⁰ molecules of Cr, Ru and Os were tested too, unless a doubt says otherwise, but are taken as open shells only where all four functionals prefer that by 8 kJ/mol or more, since exact exchange favours it. Other singlet molecules are restricted and untested. r²SCAN has no exact exchange, and usually puts barriers too low. Spin–orbit coupling is left out, but for the levels of free O, OH and halogen atoms, which are from separate first-order PBE0 runs in our DFT code.", "CCSD(T)": "On restricted Hartree–Fock orbitals with a frozen core, in def2-TZVPP, plus MP2's change on going to def2-QZVPP. It isn't extrapolated to a complete basis. Transition metals' outer s and p shells, and the d shells of Ga to Br and In to I, are correlated in these valence bases with no counterpoise correction, which overbinds their saddles and complexes (by up to 26 kJ/mol, or 39%, in a few tests in MP2).", "thermal_terms": "Ideal gases at 1 bar, of rigid rotors with unscaled harmonic vibrations, each in one conformer. The entropy of modes under about 100 cm⁻¹ is damped by Grimme's formula. All the methods share these terms.", "rates": "Transition-state theory from the free reactants over each saddle, with Eckart's tunnelling. That is in series with their meeting, as hard spheres 5 Å across, and with the products' parting, by detailed balance with such a meeting (or for a single product, with its falling apart at kT/h). They're forward rates, in the limit of high pressure, with any complex in a steady state. An error of 10 kJ/mol changes one eightfold at 300 °C. The shared entropies' error can be tenfold too, and isn't in the spread."}, "known_errors": ["Against measurements on small molecules, ωB97M-V missed three of our five marks. Its reaction enthalpies are off by 7 kJ/mol on average (8%) in 27 cases with no transition metal, which passed, and by 20 (24%) in 14 with one, which missed. Its 16 rates of abstraction are off threefold on average, which passed. Its 12 other rates are off twentyfold, and their changes between like cases by 106%, which missed. The worst are its only two of transition metals: Ti(NMe2)4 with NH3 is ten million times too slow, for no known reason, and Fe(CO)4 with H2, which changes spin, 20,000 times too fast. Its 20 activation energies are off by 7 kJ/mol (42%), which missed. In that order CCSD(T), which lacks that Ti case, is off by 6%, 16%, elevenfold, eightfold and 21%. Four more cases have no calculated rate. Nearly all the rates are of silanes and germanes, and none is of Mo, W, Ru, Rh or Ir, nor of an exchange between centres, a silylation, an addition to an oxo or a transfer of O.", "In 47 random cases with a rate, most of them small, a separate search from other random starts gave one over ten times higher in 1 (2%), by 300,000 times, and over ten times lower in 2.", "DFT refines only the potential's lowest saddle for a stage, unless that fails. "], "molecules": {"SiH2Cl2": {"spin": "singlet", "reacting_bonds": ["Si–H 1.47 Å, order 0.94"], "charges_e": ["Si +0.35"], "dipole_D": 1.23, "symmetry_number": 2}, "PH3": {"spin": "singlet", "reacting_bonds": ["H–P 1.42 Å, order 0.98"], "dipole_D": 0.72, "symmetry_number": 3}, "PH2SiHCl2": {"spin": "singlet", "reacting_bonds": ["Si–P 2.22 Å, order 1.09"], "charges_e": ["Si +0.29"], "dipole_D": 1.81, "symmetry_number": 1}, "H2": {"spin": "singlet", "reacting_bonds": ["H–H 0.76 Å, order 1.00"], "dipole_D": 0.0, "symmetry_number": 2}}, "reaction_enthalpy_at_298_K_kJ_mol": {"ωB97M-V": -8.8, "PW6B95-D3(BJ)": -13.0, "PBE0-D3(BJ)": -17.0, "r²SCAN-D4": -17.4, "CCSD(T)": -8.5, "range": "8.9 kJ/mol, 69% of their mean size", "signs": "agree"}, "of_which_zero_point_kJ_mol": -11.1, "reaction_entropy_at_298_K_J_mol_K": -23.7, "ωB97M-V_reaction_free_energy_at_1_bar_kJ_mol": {"100 °C": 0.0, "200 °C": 1.9, "300 °C": 3.3, "400 °C": 4.5}, "paths": [{"whole_spin": "singlet", "tries": 192, "path": "The lowest found. A lower one may exist.", "stages": [{"saddle_between": "the reactants' complex and the products' complex, by descents in DFT", "imaginary_mode_cm-1": "1608i", "enthalpy_over_the_free_reactants_at_298_K_kJ_mol": {"ωB97M-V": 233.0, "PW6B95-D3(BJ)": 216.1, "PBE0-D3(BJ)": 198.0, "r²SCAN-D4": 198.2, "CCSD(T)": 236.6, "range": "38.6 kJ/mol, 18% of their mean size", "signs": "agree"}, "of_which_zero_point_kJ_mol": -2.7, "entropy_at_298_K_J_mol_K": -146.0, "parting": ["Si–H 1.80 Å, order 0.46", "H–P 1.54 Å, order 0.67"], "forming": ["Si–P 2.25 Å, order 0.95", "H–H 1.22 Å, order 0.26"], "other_bonds_between_the_two": ["H–P 2.17 Å, order 0.15"], "charge_on_the_first_reactants_atoms_e": -0.23, "structure_Å": "Cl 0.00 0.00 0.00; Si -0.57 -0.84 -1.84; H -1.40 -1.84 -3.09; H 0.69 -1.43 -2.33; Cl -1.24 0.86 -2.79; P -1.84 -2.54 -1.09; H -1.56 -2.92 -2.55; H -2.09 -3.00 0.25; H -3.14 -2.08 -1.41"}]}], "rates": {"°C": [100, 200, 300, 400], "log10_rate_constant_cm3_per_molecule_and_s": {"ωB97M-V": [-45.5, -39.0, -34.6, -31.4], "PW6B95-D3(BJ)": [-43.2, -37.2, -33.0, -30.0], "PBE0-D3(BJ)": [-40.7, -35.2, -31.4, -28.6], "r²SCAN-D4": [-40.7, -35.2, -31.4, -28.7], "CCSD(T)": [-46.0, -39.4, -34.9, -31.6], "range": [5.3, 4.2, 3.5, 3.0]}, "ωB97M-V_log10_chance_per_collision": [-36.2, -29.7, -25.3, -22.1], "ωB97M-V_limited_at_300_°C_by": "a saddle", "ωB97M-V_tunnelling_factor_at_the_highest_saddle": [13.0, 3.5, 2.2, 1.7]}, "run_times": ["search over shapes, conformers and spins, with the learned potential OrbMol-v2, 4 runs (2 to 7 atoms): 12 to 23 s each on 4 vCPUs (Intel Xeon).", "ωB97X-D3(BJ) relaxations and vibrations, and single points in four functionals, in PySCF, 3 runs (2 to 5 atoms): 8 to 66 s each on 4 vCPUs (AMD EPYC).", "ωB97X-D3(BJ) relaxations and vibrations, and single points in four functionals, in PySCF (7 atoms): 107 s on 8 vCPUs (AMD EPYC).", "search for a reaction's path, with the learned potential OrbMol-v2, 2 runs (9 atoms): 137 to 283 s each on 16 vCPUs (AMD EPYC).", "ωB97X-D3(BJ) saddle search and vibrations, and single points in four functionals, in PySCF (9 atoms): 474 s on 8 vCPUs (AMD EPYC).", "CCSD(T) in a triple-zeta basis, and MP2 in that and a quadruple-zeta one, in PySCF, 2 runs (7 to 9 atoms): 217 to 222 s each on 8 vCPUs (AMD EPYC).", "CCSD(T) in a triple-zeta basis, and MP2 in that and a quadruple-zeta one, in PySCF, 3 runs (2 to 5 atoms): 4 to 63 s each on 4 vCPUs (AMD EPYC)."]}